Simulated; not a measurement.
{"formula": "Sc4IrZn", "space_group": "F-43m", "property": "plasma frequency and Fermi velocity", "method": {"name": "r²SCAN", "program": "The DFT code and BoltzTraP2 26.3.1", "known_error": "In our tests on 28 metals, its plasma frequencies missed the measured ones by 13% in the median and were mostly too high, most of all in the magnets Fe and FeSn, at 1.7 and 2.6 times the measured."}, "notes": ["BoltzTraP2 interpolated the bands from 286 irreducible k-points. The sums over the Fermi surface are at 300 K, without spin–orbit coupling. The plasma frequency is Drude's, unscreened. All electrons are taken to have one mean free path λ, which isn't calculated. Correlations that make electrons heavier are left out."], "values": {"plasma_frequency_eV": 1.49, "rms_fermi_velocity_1e5_m_per_s": 1.4, "resistivity_times_mean_free_path_1e-16_ohm_m2": 33.3}, "structure": {"cell": {"a": 12.506}, "sites": [["Sc", "16e", 0.1085, 0.1085, 0.1085], ["Sc", "24f", 0.3127, 0, 0], ["Sc", "24g", 0.5573, 0.25, 0.25], ["Ir", "16e", 0.8946, 0.8946, 0.8946], ["Zn", "16e", 0.3293, 0.3293, 0.3293]], "relaxed_in": "r²SCAN", "starting_structure": "a guess, made by putting other elements into a known structure and scaling its cell"}, "ground_state": {"method": "r²SCAN", "program": "dft", "energy_above_hull_meV_per_atom": 54, "magnetic_order": "none"}, "notes_on_the_results": {"notes": ["On their own k-mesh, these sums have 0.88 states per eV and atom at the Fermi level."]}, "run_times": {"this_property": ["r²SCAN single point with band energies, 9 runs (24 atoms, 5×5×5 k-mesh): from 25 s (bands at 16 k-points) to 4.8 min (bands at 320 k-points) on 16 vCPUs, summing to 22 min.", "BoltzTraP2, band interpolation and Boltzmann transport, 5 runs (24 atoms): from 5 s (15 bands, 16 irreducible k-points) to 12 s (16 bands, 286 irreducible k-points) on 4 vCPUs (Intel Xeon), summing to 38 s.", "Together these used 5.8 vCPU-hours."]}}